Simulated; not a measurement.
{"formula": "BaSrZnAs2", "space_group": "Cmc2_1", "property": "surface energy and band edges", "of": {"face": "(0 2 1)", "terminations": ["BaAs, with Sr at 0.20 Å beneath it as cut", "SrAs, with Zn at 0.45 Å beneath it as cut"]}, "method": {"name": "r²SCAN+rVV10 on a slab", "program": "dft"}, "notes": ["The cut breaks 6.0 Sr–As (3.02 to 3.15 Å), 4.0 Ba–As (3.26 Å) and 2.0 Zn–As (2.74 Å) bonds per nm², for the two new faces together.", "The slab's two sides differ, so its energy and stress are their means, and any pair of numbers is in the order of the terminations.", "The slab is bare and stoichiometric. A learned potential (PET-OMat) chose its cut."], "caution": "Some of these results are doubtful; see the notes after them.", "structure": {"cell": {"a": 4.407, "b": 17.105, "c": 7.53}, "sites": [["Ba", "4a", 0, 0.2059, 0], ["Sr", "4a", 0, 0.0292, 0.3151], ["Zn", "4a", 0, 0.4111, 0.1651], ["As", "4a", 0, 0.1594, 0.5867], ["As", "4a", 0, 0.4416, 0.5227]], "relaxed_in": "r²SCAN+rVV10", "starting_structure": "a guess, made by putting other elements into another crystal's structure, and relaxing or resizing it with learned potentials", "slab": {"atoms": 40, "thickness_A": 22.6, "surface_cell": {"a": 4.41, "b": 11.61, "gamma": 100.9}}}, "values": {"mean_surface_energy_J_per_m2": null, "ionisation_energy_eV": null, "electron_affinity_eV": null}, "ground_state": {"method": "r²SCAN+rVV10", "program": "dft", "energy_above_hull_meV_per_atom": 0, "magnetic_order": "none"}, "notes_on_the_results": {"notes": ["As cut, the slab has an electric field inside, from a polar cut or from charge that passes between its sides, and it wasn't relaxed. Another termination of this face needn't have one. Such a field tilts a slab's levels, and makes its energy depend on its thickness. So its figures are unreliable, and none is given as a value.", "The remaining notes are on the crystal's structure and ground state.", "At its size, the gap in r²SCAN+rVV10 is typically 20 to 40% too narrow, by our tests, and can be under half the real one."], "on_the_method": {"known_error": "None applies, since it gives no value."}}, "run_times": {"this_property": ["The learned potential PET-OMat, first guess at the structure, which DFT may not use (10 atoms): 13 s on 4 vCPUs (AMD EPYC).", "The learned potential PET-OMat, screening and relaxations of candidate slabs, 4 runs (at most 128 atoms): from 45 s (1 face) to 4.4 min (13 faces) on 16 vCPUs (AMD EPYC), summing to 7.2 min.", "r²SCAN+rVV10 relaxation in a fixed cell, 4 runs (cell with vacuum): from 20 s (20 atoms, 15 k-points, 5 steps) to 1.9 min (80 atoms, 6 k-points, 6 steps) on 16 vCPUs (AMD EPYC), summing to 3.6 min.", "r²SCAN+rVV10 single point, 16 runs: from 12 s (10 atoms, 128 k-points) to 5.5 min (60 atoms, 49 k-points, cell with vacuum) on 16 vCPUs (AMD EPYC), summing to 21 min.", "r²SCAN+rVV10 single point, 4 runs: from 23 s (10 atoms, 126 k-points) to 28 s (10 atoms, 112 k-points) on 4 vCPUs (AMD EPYC), summing to 1.7 min.", "r²SCAN+rVV10 single point with band energies, 2 runs (cell with vacuum): 54 s (30 atoms, 28 k-points, bands at 26 k-points) and 4.4 min (80 atoms, 8 k-points, bands at 14 k-points) on 16 vCPUs (AMD EPYC).", "r²SCAN+rVV10 single point with band energies, 2 runs (10 atoms, bands at 1 k-point): 12 s (48 k-points) and 17 s (80 k-points) on 4 vCPUs (AMD EPYC).", "HSE06 single point (10 atoms, 48 k-points): 20 s on 16 vCPUs (AMD EPYC).", "HSE06 single point, 2 runs (cell with vacuum): 63 s (20 atoms, 12 k-points) and 2.9 min (50 atoms, 3 k-points) on 16 vCPUs (AMD EPYC).", "Together these used 11 vCPU-hours.", "These runs were for 5 cuts of its faces together."]}}